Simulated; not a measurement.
{"material": "P-62m TaN(10-11) on P-43m Cu₃VSe₄(110)", "family": "metals on semiconductors and insulators", "design": {"substrate": "Cu3VSe4", "film": "TaN", "fit": 1}, "method": "One abrupt interface between two stoichiometric slabs in vacuum, at 0 K, with the film strained to the substrate. Indices are on the axes of each space group's standard setting. Each crystal was relaxed beforehand in r²SCAN+rVV10 in VASP. The learned potential PET-MAD ranked its faces and endings, and with D3 chose the arrangement, and but for magnetic metals and some other magnets set the film's thinning and inner displacements and each slab's far face, which DFT holds as they are. r²SCAN+rVV10 in our DFT code (PAW, 480 eV, dipole correction) relaxed up to 6 Å on each side of the interface, and the same atoms of each slab alone, for up to three pairs of endings. The values are those of the pair with the highest work of separation less the cost of its two cuts, which is the potential's less what the bare slabs gain in DFT. Band edges are those of the unstrained bulk crystals in HSE06, plus any spin–orbit shift from r²SCAN in VASP, lined up by the atoms' potentials in each slab's middle, and followed to the interface along any field there.", "check_against_measurements": {"summary": "The barriers were compared with published measurements on 249 pairs, whatever face was measured and with a pair's two barriers related by its measured gap, and were 0.45 eV off for electrons and 0.53 for holes (root mean square), with the largest misses on wide gaps. Their differences between two substrates under one metal beat predicting none, though for electrons only narrowly without the gaps of over 5 eV, but those between two metals on one substrate didn't: they were 0.44 eV off against 0.38, though 70% of those measured at 0.2 eV or more had the right sign. The works were compared with those of 62 pairs, mostly from liquid drops on ceramics or glass and then raised by 28% (the median by which the solid metals' calculated surface energies exceed their liquids' measured surface tensions), and were 0.76 J/m² too high on average, most of all on nitrides, SiC and diamond, and their differences were worse than predicting none (1.04 against 0.54 J/m²). The dipole is unchecked. Where two metals' barriers were calculated to differ by 0.65 eV or more, the measured difference was typically a third of that, so a ranking of metals is the calculation's, and may not hold in real contacts. The 25 electron barriers that were calculated at 0.6 eV or less, with 1.5 eV or more for holes, were 0.5 eV too low on average. About a fifth of the library was added after this comparison: most of its magnets, ordered alloys and semimetals, every crystal of over 24 atoms, and those with Pr, Nd or a noble gas. Eleven electron barriers with those metals, seven of them Cr's, were then 0.77 eV off, or 0.43 without Cr on BN, which was 2.2 eV too low. Three more were stopped unfinished.", "properties": {"electron barrier": {"bar": "missed, with an error in a change of substrate of 0.63 eV, against a bar of 0.40 and 1.31 for predicting no change", "least_change_taken_as_resolved": "0.65 eV"}, "hole barrier": {"bar": "missed, with an error in a change of substrate of 0.80 eV, against a bar of 0.40 and 1.71 for predicting no change", "least_change_taken_as_resolved": "0.8 eV"}}, "failed": {"a barrier's change between two metals on one substrate": "an error of 0.44 eV, against a bar of 0.40 and 0.38 for predicting no change", "work of separation": "an error in a change of 1.04 J/m², against a bar of 0.45 and 0.54 for predicting no change"}}, "known_limit": "Against measurements of liquid metals on crystals with a gap, this method's works of separation did worse than predicting no change. They are those of ideal, clean faces, and can be many times the measured ones, above all on diamond, SiC and nitrides.", "warnings": ["Nothing tests how far the two crystals would react in time, or whether this interface could be grown. Other faces, endings or oxygen contents can give very different values."], "caution": "Some of these results are doubtful; see the notes after them.", "substrate": {"formula": "Cu3VSe4", "space_group": "P-43m", "lattice_lengths_A": [5.546, 5.546, 5.546], "face": "(110)", "cells_in_the_ending": 1, "outer_planes_before_relaxing": "CuSe, CuVSe₂ at 2.0 Å (the cut goes through a plane of Cu₂Se₂, and leaves it partly filled, with CuSe)", "on_the_relaxed_bare_face": "each element's outermost atom lies at a depth of 0.0 Å for Se, 0.3 Å for Cu and 1.9 Å for V", "hse06_gap_eV": 1.7, "r2scan_rvv10_gap_without_spin_orbit_coupling_eV": 0.99, "spin_orbit_coupling_included": true, "bare_ionisation_energy_eV": 5.08, "bare_electron_affinity_eV": 3.38}, "film": {"formula": "TaN", "space_group": "P-62m", "lattice_lengths_A": [5.193, 5.193, 2.905], "face": "(10-11)", "cells_in_the_ending": 1, "outer_planes_before_relaxing": "N, Ta at 0.6 Å, TaN at 1.0 Å, Ta at 1.4 Å", "on_the_relaxed_bare_face": "each element's outermost atom lies at a depth of 0.0 Å for N and 0.5 Å for Ta", "note": "The lattice lengths are the unstrained crystal's, and the bare levels the strained film's.", "bare_work_function_eV": 4.02}, "fit": "3 cells of TaN(10-11) on 2 of Cu₃VSe₄(110), with [1-10-1] along [1-11], in 87.0 Å² and 186 atoms; the film is strained by +3.6% and +0.7% in the plane and −0.9% along its normal", "values": {"electron_barrier_eV": 0.65, "hole_barrier_eV": 1.05, "work_of_separation_J_per_m2": 1.29, "shortest_distance_across_A": 1.88, "interface_dipole_eV": -0.01}, "standard_errors": {}, "definitions": {"electron_barrier_eV": "The substrate's conduction edge less the Fermi level.", "hole_barrier_eV": "The Fermi level less the substrate's valence edge.", "work_of_separation_J_per_m2": "The energy to part the interface into two relaxed slabs, with the film still strained.", "shortest_distance_across_A": "The shortest distance between an atom of the substrate and one of the film.", "interface_dipole_eV": "How far joining raises the film's levels against the substrate's, from where a common vacuum level puts them."}, "search": ["the learned potential PET-MAD, with D3's dispersion, relaxed 32 placings, and has a work of separation of 1.31 J/m² for this one", "Cu₃VSe₄ ends, before relaxing and in one cell of its face, in CuSe, CuVSe₂ at 2.0 Å (the cut goes through a plane of Cu₂Se₂, and leaves it partly filled, with CuSe)", "TaN ends, before relaxing and in one cell of its face, in N, Ta at 0.6 Å, TaN at 1.0 Å, Ta at 1.4 Å"], "other_endings": [], "bonding": "shortest distance across 1.88 Å (N–Cu, the film's atom first); contacts within 1.17 times their covalent radii and 0.7 Å of both atoms' shortest: N–Cu 1.1 per nm² at 1.88 Å, Ta–Se 2.3 per nm² at 2.61–2.65 Å, Ta–Cu 4.6 per nm² at 2.76–3.31 Å", "structure": {"cell_A": [[5.546, 7.844, 0.0], [-5.546, 7.844, 0.0], [0.0, 0.0, 50.4]], "symbols": "Cu Se Cu V Se Se Se Cu Cu Se Cu V Se Se Se Cu Cu Se Cu V Se Se Se Cu Cu Se Cu V Se Se Se Cu Cu Se Cu V Se Se Se Cu Cu Se Cu V Se Se Se Cu Cu Se Cu V Se Se Se Cu Cu Se Cu V Se Se Se Cu Cu Se Cu V Se Se Se Cu Cu Se Cu V Se Se Se Cu Cu Se Cu V Se Se Se Cu Cu Se Cu V Se Se Se Cu N Ta Ta N Ta N N Ta Ta N Ta N N Ta Ta N Ta N N Ta Ta N Ta N N Ta Ta N Ta N N Ta Ta N Ta N N Ta Ta N Ta N N Ta Ta N Ta N N Ta Ta N Ta N N Ta Ta N Ta N N Ta Ta N Ta N N Ta Ta N Ta N N Ta Ta N Ta N N Ta Ta N Ta N N Ta Ta N Ta N", "substrate_atoms": 96, "positions_from_the_learned_potential_A": [[-2.46, 9.85, 7.44], [-1.44, 7.86, 6.97], [5.54, 7.84, 8.88], [-2.79, 7.82, 8.91], [1.38, 1.98, 8.96], [1.46, 5.95, 8.83], [-1.42, 7.82, 10.82], [2.73, 5.87, 10.85], [-2.75, 9.8, 10.88], [-1.42, 11.77, 10.91], [-0.0, 3.92, 12.83], [2.77, 3.92, 12.83], [1.42, 5.84, 12.83], [1.42, 2.0, 12.83], [-1.42, 11.77, 14.75], [-2.77, 9.8, 14.79], [2.77, 5.88, 14.79], [-1.42, 7.84, 14.83], [-0.0, 0.0, 16.75], [-2.77, 7.84, 16.75], [-4.13, 9.76, 16.75], [1.42, 5.92, 16.75], [-1.42, 7.84, 18.67], [2.77, 5.88, 18.71], [-2.77, 9.8, 18.71], [-1.42, 11.77, 18.75], [-0.0, 3.92, 20.67], [2.77, 3.92, 20.67], [1.42, 5.84, 20.67], [1.42, 2.0, 20.67], [-1.42, 11.77, 22.59], [-2.77, 9.8, 22.63], [2.77, 5.88, 22.63], [-1.42, 7.84, 22.67], [-0.0, 0.0, 24.6], [-2.77, 7.84, 24.6], [-4.13, 9.76, 24.6], [1.42, 5.92, 24.6], [-1.42, 7.86, 26.52], [2.72, 5.91, 26.65], [-2.9, 9.75, 26.61], [-1.54, 11.72, 26.52], [0.07, 4.1, 28.59], [-2.76, 11.67, 28.51], [1.71, 5.87, 28.88], [1.36, 2.05, 28.61], [-1.24, 11.25, 30.26], [3.13, 5.47, 30.87], [3.09, 9.85, 7.44], [4.11, 7.86, 6.97], [-0.0, 7.84, 8.88], [2.76, 7.82, 8.91], [1.38, 9.82, 8.96], [-4.08, 5.95, 8.83], [4.13, 7.82, 10.82], [-2.81, 5.87, 10.85], [2.79, 9.8, 10.88], [-1.42, 3.93, 10.91], [-0.0, 11.77, 12.83], [2.77, 11.77, 12.83], [1.42, 13.69, 12.83], [1.42, 9.85, 12.83], [-1.42, 3.92, 14.75], [2.77, 9.8, 14.79], [-2.77, 5.88, 14.79], [4.13, 7.84, 14.83], [-0.0, 7.84, 16.75], [2.77, 7.84, 16.75], [1.42, 9.76, 16.75], [-4.13, 5.92, 16.75], [4.13, 7.84, 18.67], [-2.77, 5.88, 18.71], [2.77, 9.8, 18.71], [-1.42, 3.92, 18.75], [-0.0, 11.77, 20.67], [2.77, 11.77, 20.67], [1.42, 13.69, 20.67], [1.42, 9.85, 20.67], [-1.42, 3.92, 22.59], [2.77, 9.8, 22.63], [-2.77, 5.88, 22.63], [4.13, 7.84, 22.67], [-0.0, 7.84, 24.6], [2.77, 7.84, 24.6], [1.42, 9.76, 24.6], [-4.13, 5.92, 24.6], [4.14, 7.83, 26.51], [-2.7, 5.87, 26.49], [2.86, 9.85, 26.5], [-1.3, 3.97, 26.61], [0.06, 11.53, 28.24], [2.76, 11.79, 28.41], [1.23, 13.62, 28.26], [1.64, 9.8, 28.53], [-1.51, 4.08, 30.43], [-3.43, 5.61, 30.34], [-0.68, 6.25, 43.43], [-2.32, 5.29, 42.83], [0.83, 10.49, 42.55], [1.09, 8.51, 42.65], [-0.99, 2.67, 42.18], [2.48, 11.45, 41.71], [-2.17, 6.27, 41.08], [1.48, 13.1, 40.58], [-0.61, 5.26, 40.18], [-0.64, 3.21, 40.17], [2.78, 10.49, 39.79], [0.89, 11.5, 39.23], [1.76, 8.88, 38.7], [-0.15, 2.64, 38.16], [-2.27, 5.27, 37.76], [3.26, 11.07, 37.75], [1.15, 10.48, 37.36], [-0.76, 6.28, 36.83], [0.11, 8.88, 36.28], [-1.78, 2.64, 35.73], [1.62, 13.11, 35.33], [1.64, 11.05, 35.35], [-0.49, 5.25, 34.95], [-2.39, 6.3, 34.43], [-1.5, 3.59, 33.81], [2.0, 10.46, 33.35], [0.16, 7.85, 32.97], [-0.04, 5.87, 32.96], [-2.21, 5.23, 32.65], [1.69, 8.82, 32.1], [-0.68, 11.48, 43.43], [-2.32, 10.52, 42.83], [-4.72, 7.88, 42.55], [1.09, 13.73, 42.65], [-0.99, 7.9, 42.18], [-3.06, 8.84, 41.71], [-2.17, 11.5, 41.08], [1.48, 2.64, 40.58], [-0.61, 10.48, 40.18], [-0.64, 8.44, 40.17], [-2.77, 7.88, 39.79], [-4.66, 8.89, 39.23], [-3.79, 6.27, 38.7], [-0.15, 7.87, 38.16], [-2.27, 10.5, 37.76], [-2.29, 8.46, 37.75], [-4.4, 7.87, 37.35], [-0.76, 11.5, 36.83], [0.11, 14.11, 36.28], [-1.79, 7.89, 35.72], [1.62, 2.64, 35.33], [-3.91, 8.45, 35.34], [-0.49, 10.48, 34.94], [-2.38, 11.49, 34.41], [-1.48, 8.84, 33.77], [-3.55, 7.87, 33.32], [0.1, 13.09, 32.93], [-0.01, 11.1, 32.98], [-2.2, 10.52, 32.58], [-3.91, 6.23, 32.06], [-0.68, 1.02, 43.43], [3.22, 7.9, 42.83], [0.83, 5.26, 42.55], [1.09, 3.28, 42.65], [-0.99, 13.13, 42.18], [2.48, 6.22, 41.71], [3.37, 8.89, 41.08], [1.48, 7.87, 40.58], [4.94, 7.87, 40.18], [-0.64, 13.67, 40.17], [2.78, 5.26, 39.79], [0.89, 6.27, 39.23], [1.76, 3.65, 38.7], [-0.15, 13.1, 38.16], [3.27, 7.88, 37.76], [3.26, 5.84, 37.75], [1.15, 5.26, 37.36], [4.79, 8.88, 36.82], [0.11, 3.65, 36.28], [-1.78, 13.1, 35.74], [1.62, 7.87, 35.33], [1.63, 5.82, 35.36], [5.07, 7.87, 34.92], [3.18, 8.86, 34.41], [4.06, 6.23, 33.87], [2.01, 5.25, 33.34], [0.15, 2.61, 32.96], [-0.09, 0.62, 32.85], [3.32, 7.79, 32.61], [1.62, 3.61, 32.12]], "relaxed_positions_A": [[-2.46, 9.85, 7.44], [-1.44, 7.86, 6.97], [5.54, 7.84, 8.88], [-2.79, 7.82, 8.91], [1.38, 1.98, 8.96], [1.46, 5.95, 8.83], [-1.42, 7.82, 10.82], [2.73, 5.87, 10.85], [-2.75, 9.8, 10.88], [-1.42, 11.77, 10.91], [0.0, 3.92, 12.83], [2.77, 3.92, 12.83], [1.42, 5.84, 12.83], [1.42, 2.0, 12.83], [-1.42, 11.77, 14.75], [-2.77, 9.8, 14.79], [2.77, 5.88, 14.79], [-1.42, 7.84, 14.83], [0.0, 0.0, 16.75], [-2.77, 7.84, 16.75], [-4.13, 9.76, 16.75], [1.42, 5.92, 16.75], [-1.42, 7.84, 18.67], [2.77, 5.88, 18.71], [-2.77, 9.8, 18.71], [-1.42, 11.77, 18.75], [0.0, 3.92, 20.67], [2.77, 3.92, 20.67], [1.42, 5.84, 20.67], [1.42, 2.0, 20.67], [-1.42, 11.77, 22.59], [-2.77, 9.8, 22.63], [2.77, 5.88, 22.63], [-1.42, 7.84, 22.67], [0.0, 0.0, 24.6], [-2.77, 7.84, 24.6], [-4.13, 9.76, 24.6], [1.42, 5.92, 24.6], [-1.42, 7.86, 26.52], [2.74, 5.91, 26.65], [-2.89, 9.75, 26.6], [-1.52, 11.71, 26.5], [0.09, 4.12, 28.58], [-2.72, 11.65, 28.51], [1.78, 5.86, 28.92], [1.37, 2.06, 28.6], [-1.2, 11.27, 30.25], [3.31, 5.54, 30.91], [3.09, 9.85, 7.44], [4.11, 7.86, 6.97], [-0.0, 7.84, 8.88], [2.76, 7.82, 8.91], [1.38, 9.82, 8.96], [-4.08, 5.95, 8.83], [4.13, 7.82, 10.82], [-2.81, 5.87, 10.85], [2.79, 9.8, 10.88], [-1.42, 3.93, 10.91], [0.0, 11.77, 12.83], [2.77, 11.77, 12.83], [1.42, 13.69, 12.83], [1.42, 9.85, 12.83], [-1.42, 3.92, 14.75], [2.77, 9.8, 14.79], [-2.77, 5.88, 14.79], [4.13, 7.84, 14.83], [0.0, 7.84, 16.75], [2.77, 7.84, 16.75], [1.42, 9.76, 16.75], [-4.13, 5.92, 16.75], [4.13, 7.84, 18.67], [-2.77, 5.88, 18.71], [2.77, 9.8, 18.71], [-1.42, 3.92, 18.75], [0.0, 11.77, 20.67], [2.77, 11.77, 20.67], [1.42, 13.69, 20.67], [1.42, 9.85, 20.67], [-1.42, 3.92, 22.59], [2.77, 9.8, 22.63], [-2.77, 5.88, 22.63], [4.13, 7.84, 22.67], [0.0, 7.84, 24.6], [2.77, 7.84, 24.6], [1.42, 9.76, 24.6], [-4.13, 5.92, 24.6], [4.14, 7.83, 26.5], [-2.68, 5.86, 26.47], [2.88, 9.84, 26.5], [-1.27, 3.96, 26.58], [0.09, 11.51, 28.22], [2.79, 11.78, 28.41], [1.26, 13.6, 28.22], [1.67, 9.79, 28.53], [-1.51, 4.15, 30.38], [-3.5, 5.7, 30.33], [-0.72, 6.25, 43.41], [-2.35, 5.29, 42.82], [0.8, 10.49, 42.54], [1.05, 8.5, 42.64], [-1.02, 2.67, 42.17], [2.45, 11.45, 41.69], [-2.21, 6.27, 41.07], [1.44, 13.1, 40.57], [-0.64, 5.25, 40.17], [-0.67, 3.21, 40.15], [2.75, 10.49, 39.77], [0.86, 11.5, 39.22], [1.72, 8.88, 38.68], [-0.18, 2.64, 38.15], [-2.3, 5.26, 37.74], [3.23, 11.07, 37.74], [1.12, 10.48, 37.34], [-0.79, 6.28, 36.82], [0.08, 8.89, 36.28], [-1.82, 2.64, 35.72], [1.62, 13.11, 35.34], [1.61, 11.05, 35.34], [-0.52, 5.27, 34.93], [-2.4, 6.3, 34.43], [-1.52, 3.61, 33.83], [2.0, 10.48, 33.32], [0.1, 7.87, 32.98], [-0.04, 5.88, 32.97], [-2.23, 5.24, 32.64], [1.64, 8.82, 32.11], [-0.72, 11.48, 43.41], [-2.35, 10.52, 42.82], [-4.75, 7.87, 42.54], [1.05, 13.73, 42.64], [-1.02, 7.9, 42.17], [-3.1, 8.84, 41.69], [-2.21, 11.5, 41.07], [1.44, 2.64, 40.57], [-0.64, 10.48, 40.17], [-0.67, 8.44, 40.15], [-2.8, 7.88, 39.77], [-4.69, 8.89, 39.22], [-3.82, 6.27, 38.68], [-0.18, 7.87, 38.15], [-2.3, 10.49, 37.74], [-2.32, 8.45, 37.74], [-4.43, 7.87, 37.34], [-0.78, 11.51, 36.82], [0.08, 14.12, 36.27], [-1.82, 7.88, 35.72], [1.6, 2.64, 35.35], [-3.94, 8.43, 35.33], [-0.52, 10.49, 34.93], [-2.42, 11.5, 34.41], [-1.52, 8.88, 33.83], [-3.53, 7.9, 33.29], [0.05, 13.1, 32.91], [-0.05, 11.1, 32.99], [-2.24, 10.52, 32.57], [-3.93, 6.25, 32.08], [-0.72, 1.02, 43.41], [3.19, 7.9, 42.82], [0.8, 5.26, 42.54], [1.05, 3.27, 42.64], [-1.02, 13.13, 42.17], [2.45, 6.22, 41.69], [3.34, 8.88, 41.07], [1.44, 7.87, 40.57], [4.9, 7.87, 40.17], [-0.67, 13.67, 40.15], [2.75, 5.26, 39.77], [0.86, 6.27, 39.22], [1.72, 3.65, 38.68], [-0.18, 13.1, 38.15], [3.24, 7.88, 37.74], [3.23, 5.84, 37.74], [1.11, 5.25, 37.35], [4.76, 8.89, 36.81], [0.07, 3.66, 36.28], [-1.82, 13.1, 35.73], [1.61, 7.87, 35.35], [1.6, 5.82, 35.35], [5.03, 7.87, 34.91], [3.15, 8.88, 34.4], [4.03, 6.25, 33.89], [1.99, 5.26, 33.32], [0.11, 2.62, 32.96], [-0.05, 0.62, 32.91], [3.3, 7.82, 32.59], [1.6, 3.61, 32.13]], "largest_force_eV_per_A": 0.064}, "notes_on_the_results": {"warnings": ["Cu₃VSe₄'s bare levels, and so the dipole, are those of its partly filled plane, and may be far from a real surface's. So may the line-up, where the crystals hardly bond."]}, "run_times": ["structure search with the learned potential PET-MAD and D3 (186 atoms): 335 s on 16 vCPUs (AMD EPYC).", "r²SCAN+rVV10 potentials and edges of a bulk crystal in our DFT code (8 atoms): 6 s on 16 vCPUs (Intel Xeon).", "HSE06 band edges of a bulk crystal in our DFT code (8 atoms): 11 s on 16 vCPUs (Intel Xeon).", "r²SCAN+rVV10 relaxation of a slab in our DFT code, 3 runs (90 to 186 atoms): 74 to 1,051 s each on 16 vCPUs (Intel Xeon).", "r²SCAN+rVV10 single point of a slab in our DFT code (186 atoms): 454 s on 60 vCPUs (Intel Xeon).", "r²SCAN+rVV10 single point of a slab in our DFT code, 2 runs (90 to 96 atoms): 86 to 285 s each on 16 vCPUs (Intel Xeon)."]}